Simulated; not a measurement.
{"formula": "Ba4N2BrCl", "space_group": "R-3m", "property": "band gap", "method": {"name": "HSE06, without phonons or spin–orbit coupling, but for the values that name the coupling", "program": "dft", "known_error": "In our tests on 150 semiconductors to which it gave 1 to 4 eV, HSE06 missed the measured gap by 0.3 eV on average, and was up to about 1 eV too narrow in ionic ones."}, "notes": ["Coordinates of k are in the reciprocal axes of the conventional cell."], "values": {"band_gap_eV": 1.9, "gap_type": "direct", "valence_top_at": "zone-boundary point k = (0, 0.5, 1)", "conduction_bottom_at": "zone-boundary point k = (0, 0.5, 1)", "least_direct_gap_eV": 1.9, "band_gap_with_spin_orbit_eV": 1.89}, "structure": {"cell": {"a": 4.092, "c": 46.367}, "sites": [["Ba", "6c", 0, 0, 0.1168], ["Ba", "6c", 0, 0, 0.3869], ["N", "6c", 0, 0, 0.2482], ["Br", "3a", 0, 0, 0], ["Cl", "3b", 0, 0, 0.5]], "relaxed_in": "r²SCAN+rVV10", "starting_structure": "a guess, made by putting other elements into another crystal's structure, and relaxing or resizing it with learned potentials"}, "ground_state": {"method": "r²SCAN+rVV10", "program": "dft", "energy_above_hull_meV_per_atom": 4, "band_gap_eV": 1.19, "magnetic_order": "none"}, "notes_on_the_results": {"notes": ["The gap with spin–orbit coupling is HSE06's, less the 0.01 eV that the coupling takes from the gap in r²SCAN on this structure."]}, "run_times": {"this_property": ["HSE06 single point with band energies (8 atoms, 100 k-points, bands at 1 k-point): 22 s on 16 vCPUs (Intel Xeon).", "r²SCAN single point, 2 runs (8 atoms): 5 s (49 k-points) and 8 s (196 k-points) on 4 vCPUs (Intel Xeon).", "r²SCAN single point with band energies, 2 runs (8 atoms, 49 k-points): 7 s (bands at 6 k-points) and 13 s (bands at 41 k-points) on 4 vCPUs (Intel Xeon).", "r²SCAN+SOC single point with band energies (8 atoms, 49 k-points, with a search for the band edges over many further k-points): 8 s on 16 vCPUs (Intel Xeon).", "Together these used 10 vCPU-minutes.", "Of these, the runs added for a study of the band edges with spin–orbit coupling (methods run: r²SCAN, r²SCAN+SOC) used 4.3 vCPU-minutes.", "A calculation may also rest on runs that weren't added for it."]}}